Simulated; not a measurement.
{"series": "Diffusion of Br along interfaces of Cu (fcc)", "what_changes": "the liner or cap", "about": "These values are gathered from the members' own records, and the series may have further members that aren't given here. A pair of members is compared in the methods that have both. The methods disagree on it if two put it in opposite orders, each by more than any stated margin, and it's otherwise too close to tell if one is within that margin. Signs are counted likewise. A percentage is null where the mean size is within the margin. Agreement between methods doesn't show that they're right.", "quantities": [{"quantity": "activation energy in the easiest direction, in eV", "methods_and_checks": ["r²SCAN forms and saddles in the DFT code, from a learned potential's search, with the other methods as single points on those structures, scaled to their own lattices. They're at 0 K, with one defect in a small periodic cell. Each activation energy counts from the lowest state in its own cell, so an interface that binds the mover can have a higher one than the crystal and still carry more. H, B, C, N and O were made to travel only as interstitials. Guests weren't tried inside the liner or cap. This sort missed its lab check, of activation energies along wires' interfaces. Differences between liners or caps were off by 0.39 eV, or 128% of their measured size. Real liners and caps are often amorphous, and ours are crystals."], "members": [{"member": "coincidence interface of Cu(111) with N-terminated TiN(111)", "r²SCAN": 0.78, "PBEsol": 1.09, "RPBE": 0.52}, {"member": "coincidence interface of Cu(111) with N-terminated WC-type TaN(0001)", "r²SCAN": 1.01, "PBEsol": 1.03, "RPBE": 0.65}, {"member": "coincidence interface of Cu(111) with Ru(0001)", "note": "This cell has three times the area of our usual one for this interface, in which a defect can join its own image, so other movers' values in that one aren't strictly comparable.", "r²SCAN": 1.57, "PBEsol": 1.56, "RPBE": 1.36}, {"member": "coincidence interface of Cu(111) with Si-terminated 3C-SiC(111)", "note": "For Br in place of Cu, with one Cu vacancy, at the interface: its highest hop along [-101] moves 9 atoms at once, by 10.7 Å in all, in a cell only 9.1 Å wide, so its barrier may depend on that width.", "r²SCAN": 1.78, "PBEsol": 1.67, "RPBE": 1.58}, {"member": "coincidence interface of Cu(111) with Ta-terminated WC-type TaN(0001)", "note": "For Br in place of Cu, with one Cu vacancy, at the interface: its highest hop along [-101] moves 7 atoms at once, by 11.9 Å in all, in a cell only 8.8 Å wide, so its barrier may depend on that width.", "r²SCAN": 1.4, "PBEsol": 1.24, "RPBE": 1.3}, {"member": "coincidence interface of Cu(111) with Ti-terminated TiN(111)", "r²SCAN": 1.58, "PBEsol": 1.53, "RPBE": 1.38}, {"member": "coincidence interface of Cu(111) with bcc Ta(110)", "note": "For Br as an interstitial, or on a site beside an interstitial Cu atom, at the interface: at its highest point in either direction the two sides have sheared by 0.4 Å, which one defect couldn't do to a wide interface, so that barrier may depend on the cell's width.", "r²SCAN": 2.08, "PBEsol": 2.01, "RPBE": 1.76}, {"member": "coincidence interface of Cu(111) with β-Si3N4(0001)", "note": "For Br as an interstitial, or on a site beside an interstitial Cu atom, at the interface: in this narrow cell it can travel through its periodic image, by a closed row of displaced atoms or by leaving a part of itself behind, which is no lone defect's route. Such forms, and the hops whose proposed paths do so, were set aside. ", "r²SCAN": 1.49, "PBEsol": 1.7, "RPBE": 1.44}], "agreement": {"margin": 0.05, "all methods": {"on_each_member's_sign": {"agree": 8, "disagree": 0}, "on_each_pair's_order": {"agree": 23, "disagree": 3, "too_close_to_tell": 2}}, "PBEsol against r²SCAN": {"on_each_member's_sign": {"agree": 8, "disagree": 0}, "on_each_pair's_order": {"agree": 23, "disagree": 3, "too_close_to_tell": 2}, "mean_difference": 0.0175, "mean_absolute_difference_as_percent_of_the_mean_size": 8.0, "mean_absolute_difference_in_changes_between_members_as_percent_of_their_mean_size": 38.3}, "RPBE against r²SCAN": {"on_each_member's_sign": {"agree": 8, "disagree": 0}, "on_each_pair's_order": {"agree": 25, "disagree": 2, "too_close_to_tell": 1}, "mean_difference": -0.213, "mean_absolute_difference_as_percent_of_the_mean_size": 14.5, "mean_absolute_difference_in_changes_between_members_as_percent_of_their_mean_size": 25.5}}}, {"quantity": "segregation energy of the lowest state, in eV (negative where it's bound)", "methods_and_checks": ["r²SCAN forms and saddles in the DFT code, from a learned potential's search, with the other methods as single points on those structures, scaled to their own lattices. They're at 0 K, with one defect in a small periodic cell. Each activation energy counts from the lowest state in its own cell, so an interface that binds the mover can have a higher one than the crystal and still carry more. H, B, C, N and O were made to travel only as interstitials. Guests weren't tried inside the liner or cap. This sort missed its lab check, of activation energies along wires' interfaces. Differences between liners or caps were off by 0.39 eV, or 128% of their measured size. Real liners and caps are often amorphous, and ours are crystals."], "members": [{"member": "coincidence interface of Cu(111) with N-terminated TiN(111)", "r²SCAN": -0.42, "PBEsol": -0.18, "RPBE": -0.7}, {"member": "coincidence interface of Cu(111) with N-terminated WC-type TaN(0001)", "r²SCAN": -0.25, "PBEsol": -0.07, "RPBE": -0.41}, {"member": "coincidence interface of Cu(111) with Ru(0001)", "note": "This cell has three times the area of our usual one for this interface, in which a defect can join its own image, so other movers' values in that one aren't strictly comparable.", "r²SCAN": -0.57, "PBEsol": -0.44, "RPBE": -0.5}, {"member": "coincidence interface of Cu(111) with Si-terminated 3C-SiC(111)", "note": "For Br in place of Cu, with one Cu vacancy, at the interface: its highest hop along [-101] moves 9 atoms at once, by 10.7 Å in all, in a cell only 9.1 Å wide, so its barrier may depend on that width.", "r²SCAN": -1.37, "PBEsol": -1.16, "RPBE": -1.29}, {"member": "coincidence interface of Cu(111) with Ta-terminated WC-type TaN(0001)", "note": "For Br in place of Cu, with one Cu vacancy, at the interface: its highest hop along [-101] moves 7 atoms at once, by 11.9 Å in all, in a cell only 8.8 Å wide, so its barrier may depend on that width.", "r²SCAN": -0.96, "PBEsol": -0.65, "RPBE": -1.02}, {"member": "coincidence interface of Cu(111) with Ti-terminated TiN(111)", "r²SCAN": -1.03, "PBEsol": -0.84, "RPBE": -0.97}, {"member": "coincidence interface of Cu(111) with bcc Ta(110)", "note": "For Br as an interstitial, or on a site beside an interstitial Cu atom, at the interface: at its highest point in either direction the two sides have sheared by 0.4 Å, which one defect couldn't do to a wide interface, so that barrier may depend on the cell's width.", "r²SCAN": -1.31, "PBEsol": -1.11, "RPBE": -1.15}, {"member": "coincidence interface of Cu(111) with β-Si3N4(0001)", "note": "For Br as an interstitial, or on a site beside an interstitial Cu atom, at the interface: in this narrow cell it can travel through its periodic image, by a closed row of displaced atoms or by leaving a part of itself behind, which is no lone defect's route. Such forms, and the hops whose proposed paths do so, were set aside. ", "r²SCAN": -1.55, "PBEsol": -1.33, "RPBE": -1.56}], "agreement": {"margin": 0.05, "all methods": {"on_each_member's_sign": {"agree": 8, "disagree": 0}, "on_each_pair's_order": {"agree": 25, "disagree": 1, "too_close_to_tell": 2}}, "PBEsol against r²SCAN": {"on_each_member's_sign": {"agree": 8, "disagree": 0}, "on_each_pair's_order": {"agree": 27, "disagree": 0, "too_close_to_tell": 1}, "mean_difference": 0.21, "mean_absolute_difference_as_percent_of_the_mean_size": 22.5, "mean_absolute_difference_in_changes_between_members_as_percent_of_their_mean_size": 10.3}, "RPBE against r²SCAN": {"on_each_member's_sign": {"agree": 8, "disagree": 0}, "on_each_pair's_order": {"agree": 26, "disagree": 1, "too_close_to_tell": 1}, "mean_difference": -0.0175, "mean_absolute_difference_as_percent_of_the_mean_size": 11.8, "mean_absolute_difference_in_changes_between_members_as_percent_of_their_mean_size": 29.4}}}, {"quantity": "activation energy in the easiest direction less the perfect crystal's, in eV", "methods_and_checks": ["r²SCAN forms and saddles in the DFT code, from a learned potential's search, with the other methods as single points on those structures, scaled to their own lattices. They're at 0 K, with one defect in a small periodic cell. Each activation energy counts from the lowest state in its own cell, so an interface that binds the mover can have a higher one than the crystal and still carry more. H, B, C, N and O were made to travel only as interstitials. Guests weren't tried inside the liner or cap. This sort missed its lab check, of activation energies along wires' interfaces. Differences between liners or caps were off by 0.39 eV, or 128% of their measured size. Real liners and caps are often amorphous, and ours are crystals."], "members": [{"member": "coincidence interface of Cu(111) with N-terminated TiN(111)", "r²SCAN": -0.66, "PBEsol": -0.5, "RPBE": -0.73}, {"member": "coincidence interface of Cu(111) with N-terminated WC-type TaN(0001)", "r²SCAN": -0.44, "PBEsol": -0.57, "RPBE": -0.6}, {"member": "coincidence interface of Cu(111) with Ru(0001)", "note": "This cell has three times the area of our usual one for this interface, in which a defect can join its own image, so other movers' values in that one aren't strictly comparable.", "r²SCAN": 0.13, "PBEsol": -0.04, "RPBE": 0.11}, {"member": "coincidence interface of Cu(111) with Si-terminated 3C-SiC(111)", "note": "For Br in place of Cu, with one Cu vacancy, at the interface: its highest hop along [-101] moves 9 atoms at once, by 10.7 Å in all, in a cell only 9.1 Å wide, so its barrier may depend on that width.", "r²SCAN": 0.33, "PBEsol": 0.07, "RPBE": 0.33}, {"member": "coincidence interface of Cu(111) with Ta-terminated WC-type TaN(0001)", "note": "For Br in place of Cu, with one Cu vacancy, at the interface: its highest hop along [-101] moves 7 atoms at once, by 11.9 Å in all, in a cell only 8.8 Å wide, so its barrier may depend on that width.", "r²SCAN": -0.04, "PBEsol": -0.35, "RPBE": 0.05}, {"member": "coincidence interface of Cu(111) with Ti-terminated TiN(111)", "r²SCAN": 0.14, "PBEsol": -0.06, "RPBE": 0.13}, {"member": "coincidence interface of Cu(111) with bcc Ta(110)", "note": "For Br as an interstitial, or on a site beside an interstitial Cu atom, at the interface: at its highest point in either direction the two sides have sheared by 0.4 Å, which one defect couldn't do to a wide interface, so that barrier may depend on the cell's width.", "r²SCAN": 0.63, "PBEsol": 0.42, "RPBE": 0.51}, {"member": "coincidence interface of Cu(111) with β-Si3N4(0001)", "note": "For Br as an interstitial, or on a site beside an interstitial Cu atom, at the interface: in this narrow cell it can travel through its periodic image, by a closed row of displaced atoms or by leaving a part of itself behind, which is no lone defect's route. Such forms, and the hops whose proposed paths do so, were set aside. ", "r²SCAN": 0.04, "PBEsol": 0.1, "RPBE": 0.19}], "agreement": {"margin": 0.05, "all methods": {"on_each_member's_sign": {"agree": 4, "disagree": 1, "too_close_to_tell": 3}, "on_each_pair's_order": {"agree": 23, "disagree": 3, "too_close_to_tell": 2}}, "PBEsol against r²SCAN": {"on_each_member's_sign": {"agree": 4, "disagree": 1, "too_close_to_tell": 3}, "on_each_pair's_order": {"agree": 23, "disagree": 3, "too_close_to_tell": 2}, "mean_difference": -0.133, "mean_absolute_difference_as_percent_of_the_mean_size": 62.2, "mean_absolute_difference_in_changes_between_members_as_percent_of_their_mean_size": 38.2}, "RPBE against r²SCAN": {"on_each_member's_sign": {"agree": 6, "disagree": 0, "too_close_to_tell": 2}, "on_each_pair's_order": {"agree": 25, "disagree": 2, "too_close_to_tell": 1}, "mean_difference": -0.0175, "mean_absolute_difference_as_percent_of_the_mean_size": 25.7, "mean_absolute_difference_in_changes_between_members_as_percent_of_their_mean_size": 25.5}}}, {"quantity": "activation energy of that mover's dilute flux in the easiest direction less the perfect crystal's, in eV (with the segregation energy counted)", "methods_and_checks": ["r²SCAN forms and saddles in the DFT code, from a learned potential's search, with the other methods as single points on those structures, scaled to their own lattices. They're at 0 K, with one defect in a small periodic cell. Each activation energy counts from the lowest state in its own cell, so an interface that binds the mover can have a higher one than the crystal and still carry more. H, B, C, N and O were made to travel only as interstitials. Guests weren't tried inside the liner or cap. This sort missed its lab check, of activation energies along wires' interfaces. Differences between liners or caps were off by 0.39 eV, or 128% of their measured size. Real liners and caps are often amorphous, and ours are crystals."], "members": [{"member": "coincidence interface of Cu(111) with N-terminated TiN(111)", "r²SCAN": -1.08, "PBEsol": -0.68, "RPBE": -1.43}, {"member": "coincidence interface of Cu(111) with N-terminated WC-type TaN(0001)", "r²SCAN": -0.68, "PBEsol": -0.64, "RPBE": -1.02}, {"member": "coincidence interface of Cu(111) with Ru(0001)", "note": "This cell has three times the area of our usual one for this interface, in which a defect can join its own image, so other movers' values in that one aren't strictly comparable.", "r²SCAN": -0.45, "PBEsol": -0.48, "RPBE": -0.39}, {"member": "coincidence interface of Cu(111) with Si-terminated 3C-SiC(111)", "note": "For Br in place of Cu, with one Cu vacancy, at the interface: its highest hop along [-101] moves 9 atoms at once, by 10.7 Å in all, in a cell only 9.1 Å wide, so its barrier may depend on that width.", "r²SCAN": -1.04, "PBEsol": -1.08, "RPBE": -0.95}, {"member": "coincidence interface of Cu(111) with Ta-terminated WC-type TaN(0001)", "note": "For Br in place of Cu, with one Cu vacancy, at the interface: its highest hop along [-101] moves 7 atoms at once, by 11.9 Å in all, in a cell only 8.8 Å wide, so its barrier may depend on that width.", "r²SCAN": -1.0, "PBEsol": -1.0, "RPBE": -0.97}, {"member": "coincidence interface of Cu(111) with Ti-terminated TiN(111)", "r²SCAN": -0.89, "PBEsol": -0.9, "RPBE": -0.84}, {"member": "coincidence interface of Cu(111) with bcc Ta(110)", "note": "For Br as an interstitial, or on a site beside an interstitial Cu atom, at the interface: at its highest point in either direction the two sides have sheared by 0.4 Å, which one defect couldn't do to a wide interface, so that barrier may depend on the cell's width.", "r²SCAN": -0.68, "PBEsol": -0.7, "RPBE": -0.64}, {"member": "coincidence interface of Cu(111) with β-Si3N4(0001)", "note": "For Br as an interstitial, or on a site beside an interstitial Cu atom, at the interface: in this narrow cell it can travel through its periodic image, by a closed row of displaced atoms or by leaving a part of itself behind, which is no lone defect's route. Such forms, and the hops whose proposed paths do so, were set aside. ", "r²SCAN": -1.5, "PBEsol": -1.23, "RPBE": -1.37}], "agreement": {"margin": 0.05, "all methods": {"on_each_member's_sign": {"agree": 8, "disagree": 0}, "on_each_pair's_order": {"agree": 17, "disagree": 7, "too_close_to_tell": 4}}, "PBEsol against r²SCAN": {"on_each_member's_sign": {"agree": 8, "disagree": 0}, "on_each_pair's_order": {"agree": 21, "disagree": 2, "too_close_to_tell": 5}, "mean_difference": 0.0763, "mean_absolute_difference_as_percent_of_the_mean_size": 11.1, "mean_absolute_difference_in_changes_between_members_as_percent_of_their_mean_size": 45.3}, "RPBE against r²SCAN": {"on_each_member's_sign": {"agree": 8, "disagree": 0}, "on_each_pair's_order": {"agree": 21, "disagree": 3, "too_close_to_tell": 4}, "mean_difference": -0.0362, "mean_absolute_difference_as_percent_of_the_mean_size": 14.9, "mean_absolute_difference_in_changes_between_members_as_percent_of_their_mean_size": 53.2}}}]}